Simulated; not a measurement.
{"reaction": "Rh(EtCp)(CO)2 + O → Rh(cyclo[C(CH2CH2)CHCHCHCH])(CO)2 + OH", "what": "Abstraction in the gas: O takes H from C.", "abbreviations": {"EtCp": "ethylcyclopentadienyl, C7H9"}, "about": "One reaction of two uncharged molecules in the gas. The first is a precursor for atomic layer or chemical vapour deposition, a fragment of one or the product of its earlier exchanges, and the other a co-reactant, etchant, by-product or radical that it may meet. Such reactions run where doses overlap, and are only analogues of those on a surface. The reaction was listed by rule, so the same pair may react faster in another way, and its molecules may never have been made. Each is taken as a monomer, though some, such as BH3 and many of Al's, dimerise. Formulas show which atoms are joined, and no multiple bonds.", "method": {"program": "PySCF 2.15.1, in Gaussian basis sets with density fitting. Elements beyond Kr have scalar-relativistic core potentials, and lighter ones no relativity.", "search": "The learned potential OrbMol-v2 searched each molecule's shapes, conformers and spins. It sought the path from random guesses with the bonds half made, and by drawing the free molecules together, and followed each saddle down on both sides. Isomers of one complex are taken to interconvert freely.", "structures": "The lowest few forms of each molecule and the lowest path's saddles were relaxed in ωB97X-D3(BJ), in def2-TZVP with def2-SVP on C and H. So were that path's intermediates, and the reactants' complex and the deepest one where the potential binds them by over 34 kJ/mol, in one whole spin. That functional also gave the harmonic vibrations (by finite differences), the dipoles, the Mayer bond orders and the Hirshfeld charges, whose free atoms are spherical, spin-restricted Hartree–Fock ones.", "energies": "Single points on those structures in def2-TZVPD, with no counterpoise correction. ωB97M-V is the main method, and each molecule has the spin that is lowest in it. Open shells are unrestricted, and so is a singlet saddle, pair's complex or molecule with a partly filled d shell, where ωB97X-D3(BJ) finds that lower. Those states were tested for stability only in that functional, from which the others start. The d⁰ molecules of Cr, Ru and Os were tested too, unless a doubt says otherwise, but are taken as open shells only where all four functionals prefer that by 8 kJ/mol or more, since exact exchange favours it. Other singlet molecules are restricted and untested. r²SCAN has no exact exchange, and usually puts barriers too low. Spin–orbit coupling is left out, but for the levels of free O, OH and halogen atoms, which are from separate first-order PBE0 runs in our DFT code.", "thermal_terms": "Ideal gases at 1 bar, of rigid rotors with unscaled harmonic vibrations, each in one conformer. The entropy of modes under about 100 cm⁻¹ is damped by Grimme's formula. All the methods share these terms.", "rates": "Transition-state theory from the free reactants over each saddle, with Eckart's tunnelling. That is in series with their meeting, as hard spheres 5 Å across, and with the products' parting, by detailed balance with such a meeting (or for a single product, with its falling apart at kT/h). They're forward rates, in the limit of high pressure, with any complex in a steady state. An error of 10 kJ/mol changes one eightfold at 300 °C. The shared entropies' error can be tenfold too, and isn't in the spread."}, "known_errors": ["Against measurements on small molecules, ωB97M-V missed three of our five marks. Its reaction enthalpies are off by 7 kJ/mol on average (8%) in 27 cases with no transition metal, which passed, and by 20 (24%) in 14 with one, which missed. Its 16 rates of abstraction are off threefold on average, which passed. Its 12 other rates are off twentyfold, and their changes between like cases by 106%, which missed. The worst are its only two of transition metals: Ti(NMe2)4 with NH3 is ten million times too slow, for no known reason, and Fe(CO)4 with H2, which changes spin, 20,000 times too fast. Its 20 activation energies are off by 7 kJ/mol (42%), which missed. In that order CCSD(T), which lacks that Ti case, is off by 6%, 16%, elevenfold, eightfold and 21%. Four more cases have no calculated rate. Nearly all the rates are of silanes and germanes, and none is of Mo, W, Ru, Rh or Ir, nor of an exchange between centres, a silylation, an addition to an oxo or a transfer of O.", "In 47 random cases with a rate, most of them small, a separate search from other random starts gave one over ten times higher in 1 (2%), by 300,000 times, and over ten times lower in 2.", "DFT refines only the potential's lowest saddle for a stage, unless that fails. "], "molecules": {"Rh(EtCp)(CO)2": {"spin": "singlet", "reacting_bonds": ["C–H 1.10 Å, order 0.97"], "charges_e": ["Rh +0.21", "C -0.12"], "dipole_D": 2.66, "symmetry_number": 1}, "O": {"spin": "triplet", "dipole_D": 0.0, "symmetry_number": 1}, "Rh(cyclo[C(CH2CH2)CHCHCHCH])(CO)2": {"spin": "doublet", "charges_e": ["Rh +0.21"], "dipole_D": 2.63, "symmetry_number": 1}, "OH": {"spin": "doublet", "reacting_bonds": ["O–H 0.98 Å, order 0.99"], "charges_e": ["O -0.17"], "dipole_D": 1.75, "symmetry_number": 1}}, "reaction_enthalpy_at_298_K_kJ_mol": {"ωB97M-V": -6.6, "PW6B95-D3(BJ)": -5.4, "PBE0-D3(BJ)": -13.7, "r²SCAN-D4": -32.4, "range": "27.0 kJ/mol, 186% of their mean size", "signs": "agree"}, "of_which_zero_point_kJ_mol": -17.9, "reaction_entropy_at_298_K_J_mol_K": 32.3, "ωB97M-V_reaction_free_energy_at_1_bar_kJ_mol": {"100 °C": -18.8, "200 °C": -22.5, "300 °C": -26.4, "400 °C": -30.4}, "paths": [{"whole_spin": "triplet", "tries": 208, "path": "The lowest found. A lower one may exist.", "stages": [{"saddle_between": "the reactants' complex and the products' complex, by descents on the potential, whose saddle is like this one", "imaginary_mode_cm-1": "1761i", "enthalpy_over_the_free_reactants_at_298_K_kJ_mol": {"ωB97M-V": -29.0, "PW6B95-D3(BJ)": -35.6, "PBE0-D3(BJ)": -38.1, "r²SCAN-D4": -72.7, "range": "43.7 kJ/mol, 100% of their mean size", "signs": "agree"}, "of_which_zero_point_kJ_mol": -15.9, "entropy_at_298_K_J_mol_K": -135.2, "parting": ["C–H 1.33 Å, order 0.52"], "forming": ["O–H 1.16 Å, order 0.54"], "other_bonds_between_the_two": ["Rh–O 2.34 Å, order 0.61"], "charge_on_the_first_reactants_atoms_e": 0.38, "spin_on_them": 1.12, "structure_Å": "Rh 0.00 0.00 0.00; C -2.59 -0.46 2.31; H -2.97 -0.35 3.34; H -1.27 -0.33 2.45; H -2.72 -1.49 1.93; C -2.99 0.64 1.36; H -4.08 0.58 1.14; H -2.81 1.62 1.82; C -2.24 0.58 0.06; C -1.46 1.62 -0.52; H -1.37 2.63 -0.13; C -0.90 1.15 -1.78; H -0.30 1.74 -2.47; C -1.26 -0.20 -1.92; H -0.98 -0.86 -2.74; C -2.01 -0.58 -0.74; H -2.44 -1.57 -0.57; C 1.57 0.97 0.49; O 2.48 1.57 0.81; C 0.77 -1.68 0.43; O 1.20 -2.69 0.72; O -0.15 -0.04 2.33"}], "lowest_complexes_found": [{"what": "the reactants' complex", "enthalpy_over_the_free_reactants_at_298_K_kJ_mol": {"ωB97M-V": -63.5, "PW6B95-D3(BJ)": -64.8, "PBE0-D3(BJ)": -59.4, "r²SCAN-D4": -83.3, "range": "23.9 kJ/mol, 35% of their mean size", "signs": "agree"}, "entropy_at_298_K_J_mol_K": -117.9, "parting": ["C–H 1.10 Å, order 0.97"], "forming": ["O–H 2.65 Å, order 0.00"], "other_bonds_between_the_two": ["Rh–O 2.28 Å, order 0.61"], "charge_on_the_first_reactants_atoms_e": 0.32, "spin_on_them": 0.64}, {"what": "the products' complex", "enthalpy_over_the_free_reactants_at_298_K_kJ_mol": {"ωB97M-V": -80.0, "PW6B95-D3(BJ)": -76.8, "PBE0-D3(BJ)": -79.0, "r²SCAN-D4": -111.9, "range": "35.1 kJ/mol, 40% of their mean size", "signs": "agree"}, "entropy_at_298_K_J_mol_K": -107.7, "parting": ["C–H 4.19 Å, order 0.00"], "forming": ["O–H 0.97 Å, order 0.97"], "other_bonds_between_the_two": ["Rh–O 2.30 Å, order 0.64"], "charge_on_the_first_reactants_atoms_e": 0.44, "spin_on_them": 1.65}]}], "rates": {"°C": [100, 200, 300, 400], "log10_rate_constant_cm3_per_molecule_and_s": {"ωB97M-V": [-9.6, -10.1, -10.5, -10.7], "PW6B95-D3(BJ)": [-9.3, -9.6, -9.9, -10.2], "PBE0-D3(BJ)": [-9.3, -9.4, -9.8, -10.0], "r²SCAN-D4": [-9.2, -9.2, -9.2, -9.1], "range": [0.4, 0.9, 1.3, 1.6]}, "ωB97M-V_log10_chance_per_collision": [-0.4, -0.9, -1.3, -1.6], "ωB97M-V_limited_at_300_°C_by": "a saddle", "ωB97M-V_tunnelling_factor_at_the_highest_saddle": [1.0, 1.0, 1.0, 1.0]}, "doubts": ["Some of these results are doubtful; see the notes after them."], "notes_on_the_results": {"doubts": ["Its highest saddle lies below the free reactants in electronic energy, where transition-state theory overstates the rate. No barrier was sought on the way into the complex before it."]}, "run_times": ["search over shapes, conformers and spins, with the learned potential OrbMol-v2, 3 runs (2 to 21 atoms): 9 to 160 s each on 4 vCPUs (AMD EPYC, Intel Xeon).", "ωB97X-D3(BJ) relaxations and vibrations, and single points in four functionals, in PySCF (21 atoms): 4,668 s on 8 vCPUs (AMD EPYC).", "ωB97X-D3(BJ) relaxations and vibrations, and single points in four functionals, in PySCF, 2 runs (1 to 2 atoms): 5 to 7 s each on 4 vCPUs (AMD EPYC).", "ωB97X-D3(BJ) relaxations and vibrations, and single points in four functionals, in PySCF (20 atoms): 4,355 s on 16 vCPUs (AMD EPYC).", "search for a reaction's path, with the learned potential OrbMol-v2, 2 runs (22 atoms): 624 to 706 s each on 16 vCPUs (AMD EPYC, Intel Xeon).", "ωB97X-D3(BJ) saddle search and vibrations, and single points in four functionals, in PySCF (22 atoms): 2,434 s on 16 vCPUs (AMD EPYC).", "ωB97X-D3(BJ) relaxation of a complex, its vibrations, and single points in four functionals, in PySCF, 2 runs (22 atoms): 5,137 to 6,219 s each on 16 vCPUs (AMD EPYC, Intel Xeon)."]}